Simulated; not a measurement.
{"property": "nucleation of a metal on a surface: a small cluster, flat against heaped", "metal": "W", "atoms": 6, "substrate": "bare α-Al₂O₃(0001)", "series": ["W clusters on bare α-Al₂O₃(0001), by the number of atoms", "Clusters of 6 atoms on bare α-Al₂O₃(0001), by the metal", "Clusters of 6 W atoms, by the substrate"], "slab": "The slab was cut from the bulk crystal, with 4 Al–O₃–Al layers, of which the lowest is held. Its back is bare and relaxed. Its cell has 140 atoms.", "method": "Plane-wave PAW DFT, with a dipole correction, a 2×2 k-mesh and 0.03 eV of Gaussian smearing, from which the energies are extrapolated to none. r²SCAN+rVV10 (cutoff 570 eV) chose the structures. PBEsol (510 eV) and rev-vdW-DF2 (510 eV) relaxed those again wherever they give a value, with no wider search. All are on r²SCAN+rVV10's lattice. HSE06+D3(BJ) (510 eV) gives single points on r²SCAN+rVV10's structures. In the DFT code each final energy had a search for lower electronic states with collinear spins, which doesn't try every magnetic order. There is no spin–orbit, zero-point or thermal term, and no vibrations were calculated. The free atom is in each method's lowest state, which needn't be the real atom's.", "search": "The learned potentials PET-MAD-S v1.6.0 and PET-OMat-S v1.0.0 (with D3) and a third one relaxed 490 random, grown and altered starts, and any that split or came within 4.3 Å of its periodic image was dropped. r²SCAN+rVV10 at 450 eV on a 1×1 k-mesh shifted off Γ began to relax 20 of their low structures, and went on with 6, of which 3 had the full settings. A potential also chose some of the relaxations' steps, but every structure here ends on DFT's own forces (at most 0.06 eV/Å, or 0.08 in the other relaxed methods).", "definitions": "A cluster is heaped if an atom sits on top of others, or stands over 1.2 Å above one and clearly further from the slab, so an upright one counts. Any other is called flat, and can be tilted, puckered or even three-dimensional. Either may be a saddle. One under which a bond of the slab has parted counts apart, as reacted. Reactions, alloying and defects weren't searched for. But for their difference, the energies are of the lower of flat and heaped, and a positive binding is a gain.", "known_errors": "This method missed our own marks against measurements. In r²SCAN+rVV10, dimers' binding on metals had a median error of 47% (0.09 eV; always guessing the measured median gives 34%), too strong in 6 of 14, with the right sign in 10 of 11 changes over 0.1 eV. Lone atoms' binding, nearly all on metals, had a median error of 26% (0.53 eV; always guessing the measured median gives 15%), too strong in 21 of 26, with the right sign in 48 of 62 changes over 0.1 eV. Whether the flat cluster of six is the lower gave the observed wetting in 50 of 59 pairs, and wrongly said 'wets' in 9 and 'does not wet' in 0, while guessing that metals alone are wetted gets 50. No nitride, silica or passivated face was among these. A search of twice the effort from another seed, on 25 random pairs of this sort, ended over 0.1 eV lower for 8 of 129 structures and as much higher for 1 (by at most 1.2 eV, or 11% of that one's binding against free atoms). It found 6 forms that the first hadn't, and missed 3. With a denser mesh (and a metal one layer thicker) or a wider sheet, the binding per atom of 12 clusters of four against free atoms moved by at most 0.09 eV (2%). Heaped less flat moved by at most 0.11 eV (10% of its mean size), but for one case whose new search missed the lowest heap, by 2.0 eV.", "note": "Its flat form's atoms differ in height by 1.7 Å, so that form isn't a level layer.", "energies_eV": {"heaped less flat, for the whole cluster (positive if flat is lower)": {"r²SCAN+rVV10": -0.27, "PBEsol": -0.66, "rev-vdW-DF2": -0.45, "HSE06+D3(BJ)": -0.11}, "binding per atom, against lone adatoms": {"r²SCAN+rVV10": 3.14, "PBEsol": 3.7, "rev-vdW-DF2": 3.46, "HSE06+D3(BJ)": 3.05}, "binding of the last atom, against a lone adatom": {"r²SCAN+rVV10": 4.09, "PBEsol": 4.66, "rev-vdW-DF2": 4.32}, "energy per atom over the bulk metal": {"r²SCAN+rVV10": 2.97, "PBEsol": 2.9, "rev-vdW-DF2": 2.75}, "binding per atom, against free atoms": {"r²SCAN+rVV10": 5.39, "PBEsol": 6.24, "rev-vdW-DF2": 5.98, "HSE06+D3(BJ)": 5.25}, "binding against two clusters, of 4 and 2 atoms": {"r²SCAN+rVV10": 4.96, "PBEsol": 5.24, "rev-vdW-DF2": 4.81, "HSE06+D3(BJ)": 4.92}, "binding against two clusters, of 3 and 3 atoms": {"r²SCAN+rVV10": 5.0, "PBEsol": 4.97, "rev-vdW-DF2": 4.74}}, "agreement_on_the_sign": {"heaped less flat, for the whole cluster (positive if flat is lower)": "all 4 methods agree", "binding per atom, against lone adatoms": "all 4 methods agree"}, "structures_in_r²SCAN+rVV10": {"surface_cell_ang": [[12.58, 0.0], [-6.29, 10.89]], "flat": {"shape": "three-dimensional", "raised_atoms": 0, "distances_between_neighbours_ang": [2.33, 2.35, 2.39, 2.4, 2.54, 2.62, 2.66, 2.67, 2.72, 2.98, 3.17], "each_atom's_nearest_in_the_slab_ang": ["O 2.14, O 2.21, O 2.26", "O 2.16", "Al 2.86", "O 2.09, O 2.26, O 2.32", "Al 2.73", "Al 2.71"], "heights_over_the_clean_slab's_highest_atom_but_H_ang": [1.44, 1.93, 2.97, 1.49, 3.12, 3.11], "largest_move_of_a_slab_atom_but_H_ang": 0.6, "bader_charge_e": 0.42, "atoms'_Hirshfeld_moments_muB": [1.4, 0.6, 0.0, 1.3, 0.0, -0.1], "moment_of_the_cell_muB": 4.0, "highest_filled_and_lowest_empty_level_on_the_mesh_from_the_vacuum_eV": [-3.74, -3.02], "binding_within_the_cluster_lifted_off_and_frozen_eV": 21.25, "binding_of_that_frozen_cluster_to_the_slab_eV": 10.8, "distance_to_its_periodic_image_ang": 8.1, "atoms_from_its_middle_ang": ["W -0.55 -2.24 -0.90", "W 1.20 0.11 -0.41", "W -0.89 -0.14 0.63", "W -1.28 2.03 -0.86", "W 1.13 -1.97 0.78", "W 0.38 2.20 0.77"], "nearest_slab_atoms_ang": ["O -0.11 1.64 -2.55", "O -0.90 -1.05 -2.65", "O 1.75 -0.39 -2.44", "O 0.78 -2.98 -2.51", "O -1.71 -3.43 -2.44", "O -1.74 3.56 -2.46", "O -2.61 1.17 -2.54", "Al 1.24 2.74 -1.74", "Al 2.15 -2.08 -1.75", "Al -2.42 -0.43 -1.77", "Al -0.60 -2.49 -3.84", "Al -1.51 2.13 -3.83", "Al -3.30 4.19 -1.99", "Al 0.29 0.07 -3.45", "O 2.68 2.05 -2.48"]}, "heaped": {"shape": "three-dimensional", "raised_atoms": 3, "distances_between_neighbours_ang": [2.44, 2.45, 2.45, 2.47, 2.47, 2.48, 2.57, 2.57, 2.57, 2.58, 2.58, 2.58], "each_atom's_nearest_in_the_slab_ang": ["O 2.17", "O 2.17", "Al 3.72", "Al 3.70", "Al 3.71", "O 2.17"], "heights_over_the_clean_slab's_highest_atom_but_H_ang": [1.83, 1.83, 3.9, 3.89, 3.89, 1.83], "largest_move_of_a_slab_atom_but_H_ang": 0.44, "bader_charge_e": 0.46, "atoms'_Hirshfeld_moments_muB": [0.3, 0.3, 0.3, 0.3, 0.3, 0.3], "moment_of_the_cell_muB": 2.0, "highest_filled_and_lowest_empty_level_on_the_mesh_from_the_vacuum_eV": [-4.03, -3.18], "binding_within_the_cluster_lifted_off_and_frozen_eV": 24.58, "binding_of_that_frozen_cluster_to_the_slab_eV": 7.74, "distance_to_its_periodic_image_ang": 9.9, "atoms_from_its_middle_ang": ["W 1.48 0.22 -1.03", "W -0.55 -1.38 -1.03", "W -1.38 -0.30 1.04", "W 0.43 1.35 1.03", "W 0.95 -1.05 1.03", "W -0.93 1.17 -1.03"], "nearest_slab_atoms_ang": ["O -0.40 1.54 -3.10", "O 1.52 -0.43 -3.11", "O -1.14 -1.11 -3.10", "Al 0.91 2.61 -2.42", "Al 1.80 -2.10 -2.42", "Al -2.72 -0.51 -2.42", "O 2.42 1.97 -3.00", "O -2.93 1.12 -3.00", "O 0.49 -3.09 -3.01", "O 4.05 -0.03 -2.96", "O -2.01 3.52 -2.96", "O -2.05 -3.50 -2.96", "Al -0.01 0.00 -4.02"]}}, "states_in_HSE06+D3(BJ)": {"flat": {"moment_of_the_cell_muB": 4.0, "highest_filled_and_lowest_empty_level_on_the_mesh_from_the_vacuum_eV": [-3.88, -2.73]}, "heaped": {"moment_of_the_cell_muB": 2.0, "highest_filled_and_lowest_empty_level_on_the_mesh_from_the_vacuum_eV": [-4.16, -2.92]}, "clean slab": {"band_edges_from_the_vacuum_on_a_3x3_mesh_through_Gamma_eV": [-7.36, -1.19]}, "D3's_part_of_heaped_less_flat_which_can_jump_with_coordination_eV": 0.46}, "lone_adatom": {"binding_against_the_free_atom_eV": {"r²SCAN+rVV10": 2.24, "PBEsol": 2.54, "rev-vdW-DF2": 2.53, "HSE06+D3(BJ)": 2.2}, "in_r²SCAN+rVV10": {"each_atom's_nearest_in_the_slab_ang": ["O 2.05, O 2.11, O 2.23"], "heights_over_the_clean_slab's_highest_atom_but_H_ang": [1.35], "largest_move_of_a_slab_atom_but_H_ang": 0.59, "bader_charge_e": 0.43, "atoms'_Hirshfeld_moments_muB": [2.3], "moment_of_the_cell_muB": 2.0, "highest_filled_and_lowest_empty_level_on_the_mesh_from_the_vacuum_eV": [-4.52, -3.41]}}, "free_atom's_unpaired_electrons": {"r²SCAN+rVV10": 6.0, "PBEsol": 6.0, "rev-vdW-DF2": 6.0, "HSE06+D3(BJ)": 6.0}, "bulk_metal_cohesive_energy_eV": {"r²SCAN+rVV10": 8.35, "PBEsol": 9.14, "rev-vdW-DF2": 8.73}, "clean_slab_in_r²SCAN+rVV10": {"band_edges_from_the_vacuum_on_a_3x3_mesh_through_Gamma_eV": [-6.64, -1.28]}, "other_runs": "Those of the lone adatom, the clean slab and the other references are in this pair's record of two atoms, and each smaller cluster's in its own.", "run_times": ["relaxations with a learned potential, and not DFT, 5 runs (146 atoms): 1 to 42 s each on one shared H100.", "search for a cluster's structures on the learned potential PET-MAD-S v1.6.0 (146 atoms): 990 s on 8 vCPUs (AMD EPYC).", "search for a cluster's structures on the learned potential PET-OMat-S v1.0.0 (146 atoms): 1,243 s on 8 vCPUs (AMD EPYC).", "r²SCAN+rVV10 points of a first look at a cluster, in the DFT code, 11 runs (146 atoms): 260 to 455 s each on 8 vCPUs (AMD EPYC).", "r²SCAN+rVV10 points of a first look at a cluster (first steps chosen on PET-MAD-S v1.6.0, corrected to them), in the DFT code, 4 runs (146 atoms): 369 to 477 s each on 8 vCPUs (AMD EPYC).", "r²SCAN+rVV10 points of a first look at a cluster (first steps chosen on PET-OMat-S v1.0.0, corrected to them), in the DFT code, 5 runs (146 atoms): 337 to 547 s each on 8 vCPUs (AMD EPYC).", "r²SCAN+rVV10 points that relax a cluster (first steps chosen on PET-OMat-S v1.0.0, corrected to them), in the DFT code, 3 runs (146 atoms): 448 to 949 s each on 8 vCPUs (AMD EPYC).", "r²SCAN+rVV10 points that relax a cluster, in the DFT code (146 atoms): 228 s on 8 vCPUs (AMD EPYC).", "r²SCAN+rVV10 points that relax a cluster (first steps chosen on PET-MAD-S v1.6.0, corrected to them), in the DFT code, 2 runs (146 atoms): 256 to 675 s each on 8 vCPUs (AMD EPYC, Intel Xeon).", "r²SCAN+rVV10 points that relax a cluster, with the search for lower states (first steps chosen on PET-OMat-S v1.0.0, corrected to them), in the DFT code, 2 runs (146 atoms): 715 to 1,409 s each on 16 vCPUs (AMD EPYC).", "r²SCAN+rVV10 points that relax a cluster, with the search for lower states, in the DFT code (146 atoms): 1,227 s on 16 vCPUs (AMD EPYC).", "PBEsol points that relax a cluster, with the search for lower states (first steps chosen on PET-OMat-S v1.0.0, corrected to them), in the DFT code (146 atoms): 528 s on 16 vCPUs (AMD EPYC).", "rev-vdW-DF2 points that relax a cluster, with the search for lower states (first steps chosen on PET-OMat-S v1.0.0, corrected to them), in the DFT code (146 atoms): 556 s on 16 vCPUs (AMD EPYC).", "HSE06+D3(BJ) single point of a cluster on its slab, with the search for lower states, in the DFT code, 2 runs (146 atoms): 98 to 116 s each on one H100.", "r²SCAN+rVV10 single points of a cluster lifted off its slab, with the search for lower states, in the DFT code, 2 runs (6 atoms): 250 to 885 s each on 8 vCPUs (AMD EPYC).", "PBEsol points that relax a cluster, with the search for lower states, in the DFT code (146 atoms): 798 s on 16 vCPUs (AMD EPYC).", "rev-vdW-DF2 points that relax a cluster, with the search for lower states, in the DFT code (146 atoms): 990 s on 16 vCPUs (AMD EPYC)."]}